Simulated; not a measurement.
{"material": "P6₃/mcm Y₅Ge₃(0001) on I-42d SiO₂(101)", "family": "metals on semiconductors and insulators", "design": {"substrate": "SiO2 I-42d", "film": "Y5Ge3", "fit": 1}, "method": "One abrupt interface between two stoichiometric slabs in vacuum, at 0 K, with the film strained to the substrate. Indices are on the axes of each space group's standard setting. Each crystal was relaxed beforehand in r²SCAN+rVV10 in VASP. The learned potential PET-MAD ranked its faces and endings, and with D3 chose the arrangement, and but for magnetic metals and some other magnets set the film's thinning and inner displacements and each slab's far face, which DFT holds as they are. r²SCAN+rVV10 in our DFT code (PAW, 480 eV, dipole correction) relaxed up to 6 Å on each side of the interface, and the same atoms of each slab alone, for up to three pairs of endings. The values are those of the pair with the highest work of separation less the cost of its two cuts, which is the potential's less what the bare slabs gain in DFT. That pair's bare substrate is then looked up in a table, made once beforehand, of the slabs that this library's calculations relaxed for the same cut of that face. The lowest in the same cell and on the same k-mesh is taken, unless one on another mesh, or in a smaller cell that tiles this one, is clearly lower. Any with more paired anions is passed over. The table's slab is run as it stands, in this cell and on this k-mesh, and here it's 1.31 J/m² lower than the search's own. So the work of separation, the substrate's bare levels and the dipole are that slab's. The bare film is the search's own, and may not be its lowest. The field that carries the joined cell's band edges to the interface is still fitted with the search's own slab. Band edges are those of the unstrained bulk crystals in HSE06, plus any spin–orbit shift, lined up by the atoms' potentials in each slab's middle, and followed to the interface along any field there.", "check_against_measurements": {"summary": "The barriers were compared with published measurements on 249 pairs, whatever face was measured and with a pair's two barriers related by its measured gap, and were 0.45 eV off for electrons and 0.53 for holes (root mean square), with the largest misses on wide gaps. Their differences between two substrates under one metal beat predicting none, though for electrons only narrowly without the gaps of over 5 eV, but those between two metals on one substrate didn't: they were 0.44 eV off against 0.38, though 70% of those measured at 0.2 eV or more had the right sign. The works were compared with those of 62 pairs, mostly from liquid drops on ceramics or glass and then raised by 28% (the median by which the solid metals' calculated surface energies exceed their liquids' measured surface tensions), and were 0.76 J/m² too high on average, most of all on nitrides, SiC and diamond, and their differences were worse than predicting none (1.04 against 0.54 J/m²). The dipole is unchecked. Where two metals' barriers were calculated to differ by 0.65 eV or more, the measured difference was typically a third of that, so a ranking of metals is the calculation's, and may not hold in real contacts. The 25 electron barriers that were calculated at 0.6 eV or less, with 1.5 eV or more for holes, were 0.5 eV too low on average. About a fifth of the library was added after this comparison: most of its magnets, ordered alloys and semimetals, every crystal of over 24 atoms, and those with Pr, Nd or a noble gas. Eleven electron barriers with those metals, seven of them Cr's, were then 0.77 eV off, or 0.43 without Cr on BN, which was 2.2 eV too low. Three more were stopped unfinished.", "properties": {"electron barrier": {"bar": "missed, with an error in a change of substrate of 0.63 eV, against a bar of 0.40 and 1.31 for predicting no change", "least_change_taken_as_resolved": "0.65 eV"}, "hole barrier": {"bar": "missed, with an error in a change of substrate of 0.80 eV, against a bar of 0.40 and 1.71 for predicting no change", "least_change_taken_as_resolved": "0.8 eV"}}, "failed": {"a barrier's change between two metals on one substrate": "an error of 0.44 eV, against a bar of 0.40 and 0.38 for predicting no change", "work of separation": "an error in a change of 1.04 J/m², against a bar of 0.45 and 0.54 for predicting no change"}}, "known_limit": "Against measurements of liquid metals on crystals with a gap, this method's works of separation did worse than predicting no change. They are those of ideal, clean faces, and can be many times the measured ones, above all on diamond, SiC and nitrides. Our DFT code often warns that a k-mesh, which is shifted off Γ, lacks the crystal's symmetry. For 107 bulk crystals with that warning, the HSE06 gaps were within 0.1 eV of VASP's. Its effect on the slabs is untested.", "warnings": ["Nothing tests how far the two crystals would react in time, or whether this interface could be grown. Other faces, endings or oxygen contents can give very different values."], "caution": "Some of these results are doubtful; see the notes after them.", "substrate": {"formula": "SiO2", "space_group": "I-42d", "lattice_lengths_A": [4.886, 4.886, 7.298], "face": "(101)", "cells_in_the_ending": 2, "outer_planes_before_relaxing": "O, Si₂O₂ at 1.6 Å, O₂ at 2.0 Å, Si₂O₂ at 2.5 Å", "on_the_relaxed_bare_face": "each element's outermost atom lies at a depth of 0.0 Å for O and 1.2 Å for Si", "hse06_gap_eV": 7.83, "r2scan_rvv10_gap_without_spin_orbit_coupling_eV": 6.53, "spin_orbit_coupling_included": false, "bare_ionisation_energy_eV": 10.0, "bare_electron_affinity_eV": 2.17}, "film": {"formula": "Y5Ge3", "space_group": "P6_3/mcm", "lattice_lengths_A": [8.473, 8.473, 6.415], "face": "(0001)", "cells_in_the_ending": 1, "outer_planes_before_relaxing": "Y₂, Y₃Ge₃ at 1.6 Å", "on_the_relaxed_bare_face": "each element's outermost atom lies at a depth of 0.0 Å for Y and 1.4 Å for Ge", "note": "The lattice lengths are the unstrained crystal's, and the bare levels the strained film's.", "bare_work_function_eV": 2.42}, "fit": "2 cells of Y₅Ge₃(0001) on 6 of SiO₂(101), with [11-20] along [10-1], in 128.7 Å² and 244 atoms; the film is strained by +3.6% and −0.1% in the plane and −1.1% along its normal", "values": {"electron_barrier_eV": 1.32, "hole_barrier_eV": 6.51, "work_of_separation_J_per_m2": 1.97, "shortest_distance_across_A": 2.3, "interface_dipole_eV": -1.08}, "standard_errors": {}, "definitions": {"electron_barrier_eV": "The substrate's conduction edge less the Fermi level.", "hole_barrier_eV": "The Fermi level less the substrate's valence edge.", "work_of_separation_J_per_m2": "The energy to part the interface into two relaxed slabs, with the film still strained.", "shortest_distance_across_A": "The shortest distance between an atom of the substrate and one of the film.", "interface_dipole_eV": "How far joining raises the film's levels against the substrate's, from where a common vacuum level puts them."}, "search": ["the learned potential PET-MAD, with D3's dispersion, relaxed 128 placings of 6 pairs of endings, and has a work of separation of 3.30 J/m² for this one, against its own bare slabs", "SiO₂(101) is made neutral by a partly filled outer plane, and ends, before relaxing and in 2 cells of its face, in O, Si₂O₂ at 1.6 Å, O₂ at 2.0 Å, Si₂O₂ at 2.5 Å", "Y₅Ge₃ ends, before relaxing and in one cell of its face, in Y₂, Y₃Ge₃ at 1.6 Å"], "other_endings": ["with Y₅Ge₃ ending in Y, Y₃Ge₃ at 1.6 Å (the cut goes through a plane of Y₂, and leaves it partly filled, with Y), the search's own cells rank 0.40 J/m² behind in the same DFT, and that pair was taken no further", "with SiO₂ ending in O, O at 0.4 Å, Si₂O at 0.9 Å, O₂ at 2.5 Å and Y₅Ge₃ ending in Y, Y₃Ge₃ at 1.6 Å (the cut goes through a plane of Y₂, and leaves it partly filled, with Y), the search's own cells rank 0.53 J/m² behind in the same DFT, and that pair was taken no further"], "bonding": "shortest distance across 2.30 Å (Y–O, the film's atom first); contacts within 1.17 times their covalent radii and 0.7 Å of both atoms' shortest: Y–O 10.9 per nm² at 2.30–2.70 Å, Y–Si 3.1 per nm² at 3.06–3.41 Å", "structure": {"cell_A": [[0.0, 8.782, 0.0], [-14.657, 0.0, 0.0], [0.0, 0.0, 44.8]], "symbols": "O Si Si O O O O O O Si Si O O Si Si O O O O O O Si Si O O Si Si O O O O O O Si Si O O Si Si O O O O O O Si Si O O Si Si O O O O O O Si Si O O Si Si O O O O O O Si Si O O Si Si O O O O O O Si Si O O Si Si O O O O O O Si Si O O Si Si O O O O O O Si Si O O Si Si O O O O O O Si Si O O Si Si O O O O O O Si Si O O Si Si O O O O O O Si Si O O Si Si O O O O O O Si Si O O Si Si O O O O O O Si Si O O Si Si O O O O O O Si Si O Y Y Y Ge Ge Ge Y Y Y Y Y Ge Ge Ge Y Y Y Y Y Ge Ge Ge Y Y Y Y Y Ge Ge Ge Y Y Y Y Y Ge Ge Ge Y Y Y Y Y Ge Ge Ge Y Y Y Y Y Ge Ge Ge Y Y Y Y Y Ge Ge Ge Y Y", "substrate_atoms": 180, "positions_from_the_learned_potential_A": [[-6.8, 2.51, 6.53], [-10.04, 6.59, 8.58], [-7.37, 2.22, 7.92], [-6.22, 5.54, 8.13], [-8.61, 1.14, 8.1], [-8.03, 3.58, 8.71], [-5.52, 8.09, 8.62], [-8.59, 6.15, 8.96], [-6.24, 1.76, 9.07], [-7.44, 4.97, 9.1], [-4.94, 0.84, 9.08], [-6.82, 5.14, 10.57], [-9.27, 0.66, 10.59], [-9.77, 0.63, 12.12], [-7.33, 5.02, 12.12], [-6.11, 8.36, 12.19], [-8.55, 3.97, 12.19], [-7.86, 6.46, 12.63], [-5.41, 2.07, 12.63], [-8.55, 0.16, 13.07], [-6.11, 4.56, 13.07], [-7.33, 7.9, 13.14], [-4.89, 3.5, 13.14], [-6.8, 7.82, 14.66], [-9.24, 3.43, 14.66], [-9.77, 3.35, 16.18], [-7.33, 7.74, 16.18], [-6.11, 2.3, 16.25], [-8.55, 6.69, 16.25], [-7.86, 0.39, 16.69], [-5.41, 4.78, 16.69], [-8.55, 2.88, 17.13], [-6.11, 7.27, 17.13], [-7.33, 1.83, 17.2], [-4.89, 6.22, 17.2], [-6.8, 1.75, 18.72], [-9.24, 6.14, 18.72], [-9.77, 6.06, 20.24], [-7.33, 1.67, 20.24], [-6.11, 5.01, 20.31], [-8.55, 0.62, 20.31], [-7.86, 3.11, 20.75], [-5.41, 7.5, 20.75], [-8.57, 5.59, 21.21], [-6.11, 1.21, 21.22], [-7.34, 4.56, 21.22], [-4.89, 0.15, 21.22], [-6.78, 4.53, 22.76], [-9.3, 0.01, 22.8], [-9.77, 8.64, 24.33], [-7.4, 4.33, 24.2], [-6.15, 7.53, 24.42], [-8.72, 3.39, 24.14], [-7.75, 5.63, 25.13], [-5.36, 1.2, 24.91], [-8.56, 8.12, 25.24], [-6.31, 3.63, 25.24], [-7.26, 7.22, 25.64], [-4.92, 2.74, 25.26], [-9.05, 3.0, 26.71], [-1.91, 2.51, 6.53], [-5.15, 6.59, 8.58], [-2.48, 2.22, 7.92], [-1.34, 5.54, 8.13], [-3.72, 1.14, 8.1], [-3.14, 3.58, 8.71], [-0.63, 8.09, 8.62], [-3.71, 6.15, 8.96], [-1.35, 1.76, 9.07], [-2.56, 4.97, 9.1], [-0.05, 0.84, 9.08], [-1.93, 5.14, 10.57], [-4.38, 0.66, 10.59], [-4.89, 0.63, 12.12], [-2.44, 5.02, 12.12], [-1.22, 8.36, 12.19], [-3.66, 3.97, 12.19], [-2.97, 6.46, 12.63], [-0.53, 2.07, 12.63], [-3.66, 0.16, 13.07], [-1.22, 4.56, 13.07], [-2.44, 7.9, 13.14], [-0.0, 3.5, 13.14], [-1.92, 7.82, 14.66], [-4.36, 3.43, 14.66], [-4.89, 3.35, 16.18], [-2.44, 7.74, 16.18], [-1.22, 2.3, 16.25], [-3.66, 6.69, 16.25], [-2.97, 0.39, 16.69], [-0.53, 4.78, 16.69], [-3.66, 2.88, 17.13], [-1.22, 7.27, 17.13], [-2.44, 1.83, 17.2], [-0.0, 6.22, 17.2], [-1.92, 1.75, 18.72], [-4.36, 6.14, 18.72], [-4.89, 6.06, 20.24], [-2.44, 1.67, 20.24], [-1.22, 5.01, 20.31], [-3.66, 0.62, 20.31], [-2.97, 3.11, 20.75], [-0.53, 7.5, 20.75], [-3.68, 5.6, 21.21], [-1.23, 1.21, 21.21], [-2.45, 4.55, 21.23], [-0.01, 0.17, 21.23], [-1.95, 4.46, 22.77], [-4.37, 8.77, 22.76], [-4.91, 8.55, 24.23], [-2.53, 4.35, 24.26], [-1.37, 7.84, 24.39], [-3.87, 3.42, 24.25], [-2.87, 5.78, 24.9], [-0.18, 1.27, 25.22], [-3.74, 8.14, 25.32], [-1.42, 3.59, 25.16], [-2.34, 7.18, 25.61], [-14.64, 2.91, 25.33], [-4.39, 2.6, 26.77], [-11.68, 2.51, 6.53], [-0.27, 6.59, 8.58], [-12.25, 2.22, 7.92], [-11.11, 5.54, 8.13], [-13.49, 1.14, 8.1], [-12.92, 3.58, 8.71], [-10.41, 8.09, 8.62], [-13.48, 6.15, 8.96], [-11.12, 1.76, 9.07], [-12.33, 4.97, 9.1], [-9.82, 0.84, 9.08], [-11.7, 5.14, 10.57], [-14.15, 0.66, 10.59], [0.0, 0.63, 12.12], [-12.21, 5.02, 12.12], [-10.99, 8.36, 12.19], [-13.44, 3.97, 12.19], [-12.74, 6.46, 12.63], [-10.3, 2.07, 12.63], [-13.44, 0.16, 13.07], [-10.99, 4.56, 13.07], [-12.21, 7.9, 13.14], [-9.77, 3.5, 13.14], [-11.69, 7.82, 14.66], [-14.13, 3.43, 14.66], [0.0, 3.35, 16.18], [-12.21, 7.74, 16.18], [-10.99, 2.3, 16.25], [-13.44, 6.69, 16.25], [-12.74, 0.39, 16.69], [-10.3, 4.78, 16.69], [-13.44, 2.88, 17.13], [-10.99, 7.27, 17.13], [-12.21, 1.83, 17.2], [-9.77, 6.22, 17.2], [-11.69, 1.75, 18.72], [-14.13, 6.14, 18.72], [0.0, 6.06, 20.24], [-12.21, 1.67, 20.24], [-10.99, 5.01, 20.31], [-13.44, 0.62, 20.31], [-12.74, 3.11, 20.75], [-10.3, 7.5, 20.75], [-13.45, 5.6, 21.22], [-11.0, 1.21, 21.21], [-12.22, 4.56, 21.22], [-9.78, 0.15, 21.25], [-11.67, 4.51, 22.76], [-14.16, 0.13, 22.79], [-0.01, 8.68, 24.28], [-12.25, 4.32, 24.22], [-11.06, 7.66, 24.47], [-13.56, 3.37, 24.2], [-12.62, 5.63, 25.11], [-10.2, 1.31, 24.91], [-13.56, 7.96, 25.25], [-11.13, 3.68, 25.26], [-12.11, 7.18, 25.66], [-9.73, 2.8, 25.26], [-14.06, 3.29, 26.78], [-4.18, 5.6, 38.23], [-9.51, 6.42, 38.27], [-7.51, 1.22, 38.23], [-6.77, 7.19, 38.15], [-9.51, 3.28, 38.17], [-4.92, 2.8, 38.15], [-4.59, 0.02, 36.96], [-7.1, 4.42, 36.95], [-7.68, 7.72, 35.22], [-2.18, 6.6, 35.22], [-4.01, 3.32, 35.22], [-5.03, 6.1, 35.24], [-2.18, 1.01, 35.25], [-6.64, 1.71, 35.24], [-7.08, 4.41, 33.66], [-4.61, 0.02, 33.66], [-3.97, 5.47, 32.06], [-9.51, 6.65, 32.07], [-7.71, 1.08, 32.05], [-6.63, 7.1, 32.06], [-9.5, 3.43, 32.06], [-5.05, 2.7, 32.06], [-4.59, 8.78, 30.48], [-7.06, 4.42, 30.49], [-7.64, 7.71, 28.92], [-2.2, 6.63, 28.91], [-4.02, 3.35, 28.89], [-5.08, 6.11, 28.86], [-2.13, 0.93, 28.91], [-6.63, 1.72, 29.04], [-7.32, 4.49, 27.23], [-4.58, 0.34, 27.23], [-11.51, 1.21, 38.23], [-2.18, 2.03, 38.27], [-0.18, 5.61, 38.23], [-14.1, 2.8, 38.15], [-2.18, 7.67, 38.17], [-12.25, 7.19, 38.15], [-11.92, 4.41, 36.96], [-14.43, 0.03, 36.95], [-0.35, 3.33, 35.22], [-9.51, 2.2, 35.22], [-11.33, 7.71, 35.22], [-12.36, 1.71, 35.24], [-9.5, 5.4, 35.25], [-13.97, 6.1, 35.24], [-14.4, 0.02, 33.66], [-11.94, 4.41, 33.66], [-11.29, 1.07, 32.06], [-2.18, 2.28, 32.08], [-0.39, 5.49, 32.06], [-13.96, 2.71, 32.07], [-2.18, 7.83, 32.06], [-12.38, 7.09, 32.05], [-11.94, 4.38, 30.5], [-14.41, 0.05, 30.51], [-0.31, 3.33, 28.92], [-9.5, 2.28, 28.85], [-11.35, 7.7, 28.94], [-12.36, 1.69, 28.96], [-9.53, 5.4, 28.98], [-13.94, 6.19, 28.99], [-14.42, 8.7, 27.3], [-12.2, 4.52, 27.25]], "relaxed_positions_A": [[-6.8, 2.51, 6.53], [-10.04, 6.59, 8.58], [-7.37, 2.22, 7.92], [-6.22, 5.54, 8.13], [-8.61, 1.14, 8.1], [-8.03, 3.58, 8.71], [-5.52, 8.09, 8.62], [-8.59, 6.15, 8.96], [-6.24, 1.76, 9.07], [-7.44, 4.97, 9.1], [-4.94, 0.84, 9.08], [-6.82, 5.14, 10.57], [-9.27, 0.66, 10.59], [-9.77, 0.63, 12.12], [-7.33, 5.02, 12.12], [-6.11, 8.36, 12.19], [-8.55, 3.97, 12.19], [-7.86, 6.46, 12.63], [-5.41, 2.07, 12.63], [-8.55, 0.16, 13.07], [-6.11, 4.56, 13.07], [-7.33, 7.9, 13.14], [-4.89, 3.5, 13.14], [-6.8, 7.82, 14.66], [-9.24, 3.43, 14.66], [-9.77, 3.35, 16.18], [-7.33, 7.74, 16.18], [-6.11, 2.3, 16.25], [-8.55, 6.69, 16.25], [-7.86, 0.39, 16.69], [-5.41, 4.78, 16.69], [-8.55, 2.88, 17.13], [-6.11, 7.27, 17.13], [-7.33, 1.83, 17.2], [-4.89, 6.22, 17.2], [-6.8, 1.75, 18.72], [-9.24, 6.14, 18.72], [-9.77, 6.06, 20.24], [-7.33, 1.67, 20.24], [-6.11, 5.01, 20.31], [-8.55, 0.62, 20.31], [-7.86, 3.11, 20.75], [-5.41, 7.5, 20.75], [-8.55, 5.6, 21.19], [-6.1, 1.21, 21.19], [-7.33, 4.55, 21.24], [-4.88, 0.15, 21.25], [-6.79, 4.53, 22.77], [-9.27, 0.02, 22.79], [-9.75, 8.64, 24.34], [-7.4, 4.33, 24.23], [-6.1, 7.54, 24.45], [-8.72, 3.4, 24.13], [-7.74, 5.64, 25.12], [-5.33, 1.24, 24.87], [-8.51, 8.14, 25.22], [-6.3, 3.61, 25.23], [-7.24, 7.22, 25.67], [-4.9, 2.76, 25.27], [-9.05, 2.99, 26.71], [-1.91, 2.51, 6.53], [-5.15, 6.59, 8.58], [-2.48, 2.22, 7.92], [-1.34, 5.54, 8.13], [-3.72, 1.14, 8.1], [-3.14, 3.58, 8.71], [-0.63, 8.09, 8.62], [-3.71, 6.15, 8.96], [-1.35, 1.76, 9.07], [-2.56, 4.97, 9.1], [-0.05, 0.84, 9.08], [-1.93, 5.14, 10.57], [-4.38, 0.66, 10.59], [-4.89, 0.63, 12.12], [-2.44, 5.02, 12.12], [-1.22, 8.36, 12.19], [-3.66, 3.97, 12.19], [-2.97, 6.46, 12.63], [-0.53, 2.07, 12.63], [-3.66, 0.16, 13.07], [-1.22, 4.56, 13.07], [-2.44, 7.9, 13.14], [0.0, 3.5, 13.14], [-1.92, 7.82, 14.66], [-4.36, 3.43, 14.66], [-4.89, 3.35, 16.18], [-2.44, 7.74, 16.18], [-1.22, 2.3, 16.25], [-3.66, 6.69, 16.25], [-2.97, 0.39, 16.69], [-0.53, 4.78, 16.69], [-3.66, 2.88, 17.13], [-1.22, 7.27, 17.13], [-2.44, 1.83, 17.2], [0.0, 6.22, 17.2], [-1.92, 1.75, 18.72], [-4.36, 6.14, 18.72], [-4.89, 6.06, 20.24], [-2.44, 1.67, 20.24], [-1.22, 5.01, 20.31], [-3.66, 0.62, 20.31], [-2.97, 3.11, 20.75], [-0.53, 7.5, 20.75], [-3.67, 5.6, 21.18], [-1.22, 1.21, 21.19], [-2.45, 4.55, 21.26], [-0.0, 0.16, 21.26], [-1.94, 4.48, 22.78], [-4.36, 8.76, 22.77], [-4.88, 8.56, 24.27], [-2.53, 4.35, 24.28], [-1.28, 7.79, 24.43], [-3.88, 3.43, 24.22], [-2.87, 5.79, 24.89], [-0.19, 1.3, 25.17], [-3.67, 8.18, 25.31], [-1.42, 3.6, 25.15], [-2.31, 7.17, 25.64], [-14.63, 2.93, 25.34], [-4.34, 2.65, 26.76], [-11.68, 2.51, 6.53], [-0.27, 6.59, 8.58], [-12.25, 2.22, 7.92], [-11.11, 5.54, 8.13], [-13.49, 1.14, 8.1], [-12.92, 3.58, 8.71], [-10.41, 8.09, 8.62], [-13.48, 6.15, 8.96], [-11.12, 1.76, 9.07], [-12.33, 4.97, 9.1], [-9.82, 0.84, 9.08], [-11.7, 5.14, 10.57], [-14.15, 0.66, 10.59], [0.0, 0.63, 12.12], [-12.21, 5.02, 12.12], [-10.99, 8.36, 12.19], [-13.44, 3.97, 12.19], [-12.74, 6.46, 12.63], [-10.3, 2.07, 12.63], [-13.44, 0.16, 13.07], [-10.99, 4.56, 13.07], [-12.21, 7.9, 13.14], [-9.77, 3.5, 13.14], [-11.69, 7.82, 14.66], [-14.13, 3.43, 14.66], [0.0, 3.35, 16.18], [-12.21, 7.74, 16.18], [-10.99, 2.3, 16.25], [-13.44, 6.69, 16.25], [-12.74, 0.39, 16.69], [-10.3, 4.78, 16.69], [-13.44, 2.88, 17.13], [-10.99, 7.27, 17.13], [-12.21, 1.83, 17.2], [-9.77, 6.22, 17.2], [-11.69, 1.75, 18.72], [-14.13, 6.14, 18.72], [0.0, 6.06, 20.24], [-12.21, 1.67, 20.24], [-10.99, 5.01, 20.31], [-13.44, 0.62, 20.31], [-12.74, 3.11, 20.75], [-10.3, 7.5, 20.75], [-13.44, 5.6, 21.19], [-10.99, 1.21, 21.18], [-12.22, 4.55, 21.25], [-9.77, 0.15, 21.27], [-11.67, 4.51, 22.77], [-14.15, 0.12, 22.8], [0.04, 8.69, 24.32], [-12.26, 4.32, 24.24], [-11.01, 7.64, 24.45], [-13.58, 3.39, 24.18], [-12.6, 5.65, 25.09], [-10.19, 1.32, 24.87], [-13.45, 8.05, 25.27], [-11.13, 3.66, 25.24], [-12.04, 7.18, 25.67], [-9.72, 2.8, 25.28], [-14.05, 3.29, 26.78], [-4.14, 5.61, 38.25], [-9.47, 6.43, 38.29], [-7.47, 1.22, 38.25], [-6.73, 7.2, 38.17], [-9.47, 3.28, 38.2], [-4.89, 2.8, 38.17], [-4.56, 0.03, 36.98], [-7.06, 4.43, 36.97], [-7.64, 7.72, 35.24], [-2.14, 6.6, 35.24], [-3.97, 3.33, 35.25], [-5.0, 6.11, 35.26], [-2.14, 1.01, 35.27], [-6.61, 1.72, 35.26], [-7.04, 4.42, 33.68], [-4.57, 0.02, 33.68], [-3.95, 5.48, 32.09], [-9.47, 6.64, 32.09], [-7.66, 1.09, 32.07], [-6.61, 7.1, 32.08], [-9.47, 3.44, 32.08], [-5.0, 2.71, 32.08], [-4.55, 8.79, 30.51], [-7.03, 4.42, 30.51], [-7.56, 7.7, 28.96], [-2.16, 6.69, 28.91], [-4.0, 3.34, 28.93], [-5.01, 6.11, 28.86], [-2.11, 0.99, 28.93], [-6.61, 1.7, 29.03], [-7.31, 4.48, 27.3], [-4.53, 0.38, 27.29], [-11.47, 1.22, 38.25], [-2.15, 2.04, 38.29], [-0.14, 5.61, 38.25], [-14.06, 2.8, 38.17], [-2.14, 7.67, 38.2], [-12.22, 7.19, 38.17], [-11.88, 4.42, 36.98], [-14.39, 0.04, 36.97], [-0.32, 3.33, 35.24], [-9.47, 2.21, 35.24], [-11.3, 7.72, 35.25], [-12.33, 1.72, 35.26], [-9.47, 5.4, 35.27], [-13.94, 6.11, 35.26], [-14.37, 0.03, 33.68], [-11.9, 4.42, 33.68], [-11.27, 1.09, 32.08], [-2.14, 2.26, 32.11], [-0.34, 5.5, 32.09], [-13.93, 2.72, 32.08], [-2.15, 7.82, 32.1], [-12.33, 7.1, 32.09], [-11.91, 4.41, 30.51], [-14.37, 0.04, 30.52], [-0.26, 3.31, 28.96], [-9.47, 2.27, 28.89], [-11.33, 7.7, 28.97], [-12.31, 1.68, 28.96], [-9.5, 5.43, 28.99], [-13.96, 6.19, 28.99], [-14.36, 8.76, 27.37], [-12.16, 4.54, 27.33]], "largest_force_eV_per_A": 0.061}, "notes_on_the_results": {"warnings": ["Alone, the slab of SiO₂ has states deep in its gap, as a face that isn't fully reconstructed does. Its bare levels, the dipole and the work may therefore be far from a real surface's, and so may the line-up where the crystals hardly bond.", "Alone, the slab of SiO₂ has rearranged, moving an atom of Si by 2.1 Å. Its bare levels are that slab's, and the work is measured against it.", "The method joins the film to the table's slab again only where under 0.5 J/m² of work is left, so this joined cell is the search's own, and may not be the lowest. A lower one would have a higher work, and could have another line-up and dipole.", "The comparison with measurements had each search's own bare slabs and joined cell, so it doesn't test a work that is found this way."]}, "run_times": ["structure search with the learned potential PET-MAD and D3 (244 atoms): 2,016 s on 16 vCPUs (AMD EPYC).", "r²SCAN+rVV10 potentials and edges of a bulk crystal in our DFT code (6 atoms): 6 s on 16 vCPUs (AMD EPYC).", "HSE06 band edges of a bulk crystal in our DFT code (6 atoms): 8 s on 16 vCPUs (AMD EPYC).", "r²SCAN+rVV10 relaxation of a slab in our DFT code, 7 runs (64 to 244 atoms): 99 to 2,607 s each on 16 vCPUs (Intel Xeon).", "r²SCAN+rVV10 single point of a slab in our DFT code, 7 runs (64 to 244 atoms): 59 to 1,383 s each on 16 vCPUs (Intel Xeon).", "r²SCAN+rVV10 relaxation of a slab in our DFT code (64 atoms): 368 s on 16 vCPUs (Intel Xeon).", "r²SCAN+rVV10 single point of the table's slab in our DFT code (180 atoms): 92 s on 16 vCPUs (Intel Xeon).", "HSE06 band edges of SiO₂, at listed points and over the zone, in our DFT code (6 atoms): 9 s on 16 vCPUs (AMD EPYC)."]}